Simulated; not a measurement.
{"series": "Core-level shifts of In in wurtzite GaN", "what_changes": "its site, its partner and the charge", "about": "These values are gathered from the members' own records, and the series may have further members that aren't given here. A pair of members is compared in the methods that have both. The methods disagree on it if two put it in opposite orders, each by more than any stated margin, and it's otherwise too close to tell if one is within that margin. Signs are counted likewise. A percentage is null where the mean size is within the margin. Agreement between methods doesn't show that they're right.", "quantities": [{"quantity": "its In 3d shift, against the line of In_Ga(0) in the same crystal, in eV", "methods_and_checks": ["Each is a ΔSCF shift in VASP, with a whole core hole, on r²SCAN's structure in a cell of 156 sites, and is positive for a higher binding energy. A small v is a vacancy. This method missed its lab check: r²SCAN's shifts of hosts' atoms were a mean 56% off those measured for the same bonds at surfaces, at interfaces and in films, mostly too large at charged defects and too small at neutral ones, and its shifts of guests were 89% off. That of Si–H in silicon had the wrong sign, and no metal's line was checked."], "members": [{"member": "Al_Ga–In_Ga(0)", "note": "The In has 4 N at 2.11 Å.", "r²SCAN": 0.02, "HSE06": 0.02, "PBEsol": 0.02}, {"member": "B_Ga–In_Ga(0)", "note": "The In has 4 N at 2.10 to 2.14 Å.", "r²SCAN": 0.06, "HSE06": 0.06, "PBEsol": 0.05}, {"member": "Be_Ga–In_Ga(-1)", "note": "The In has 4 N at 2.09 to 2.13 Å.", "r²SCAN": -0.44, "HSE06": -0.45, "PBEsol": -0.43}, {"member": "F_N–In_Ga(+2)", "note": "The In has 3 N at 2.06 to 2.07 Å and 1 F at 2.27 Å.", "r²SCAN": 1.56, "HSE06": 1.6, "PBEsol": 1.46}, {"member": "F_N–In_Ga(0)", "note": "The In has 3 N at 2.17 to 2.19 Å, 1 F at 2.74 Å and 1 Ga at 2.80 Å.", "r²SCAN": -0.5, "HSE06": -0.51, "PBEsol": -0.48}, {"member": "Ge_Ga–In_Ga(+1)", "note": "The In has 4 N at 2.09 to 2.14 Å.", "r²SCAN": 0.48, "HSE06": 0.48, "PBEsol": 0.47}, {"member": "In_Ga–Be_i(+2)", "note": "The In has 4 N at 2.09 to 2.21 Å.", "r²SCAN": 1.03, "HSE06": 1.05, "PBEsol": 0.99}, {"member": "In_Ga–F_i(-1)", "note": "The In has 4 N at 2.12 to 2.13 Å and 1 F at 2.48 Å.", "r²SCAN": -0.38, "HSE06": -0.39, "PBEsol": -0.39}, {"member": "In_Ga–Ga_i(+1)", "note": "The In has 4 N at 2.10 to 2.16 Å.", "r²SCAN": 0.56, "HSE06": 0.59, "PBEsol": 0.51}, {"member": "In_Ga–Ga_i(+3)", "note": "The In has 4 N at 2.09 to 2.19 Å.", "r²SCAN": 1.27, "HSE06": 1.29, "PBEsol": 1.24}, {"member": "In_Ga–H_i(+1)", "note": "The In has 4 N at 2.08 to 2.23 Å.", "r²SCAN": 1.03, "HSE06": 1.05, "PBEsol": 0.96}, {"member": "In_Ga–H_i(-1)", "note": "The In has 1 H at 1.93 Å and 4 N at 2.14 to 2.15 Å.", "r²SCAN": -0.79, "HSE06": -0.8, "PBEsol": -0.77}, {"member": "In_Ga–Li_Ga(-2)", "note": "The In has 4 N at 2.06 to 2.14 Å.", "r²SCAN": -0.93, "HSE06": -0.95, "PBEsol": -0.91}, {"member": "In_Ga–Li_i(+1)", "note": "The In has 4 N at 2.10 to 2.12 Å.", "r²SCAN": 0.41, "HSE06": 0.41, "PBEsol": 0.4}, {"member": "In_Ga–Mg_Ga(-1)", "note": "The In has 4 N at 2.08 to 2.13 Å.", "r²SCAN": -0.48, "HSE06": -0.48, "PBEsol": -0.46}, {"member": "In_Ga–O_N(+1)", "note": "The In has 3 N at 2.08 to 2.09 Å and 1 O at 2.17 Å.", "r²SCAN": 0.88, "HSE06": 0.9, "PBEsol": 0.82}, {"member": "In_Ga–Sc_Ga(0)", "note": "The In has 4 N at 2.10 to 2.11 Å.", "r²SCAN": 0.01, "HSE06": 0.01, "PBEsol": 0.01}, {"member": "In_Ga–Si_Ga(+1)", "note": "The In has 4 N at 2.10 to 2.15 Å.", "r²SCAN": 0.51, "HSE06": 0.51, "PBEsol": 0.49}, {"member": "In_Ga–Sn_Ga(+1)", "note": "The In has 4 N at 2.09 to 2.13 Å.", "r²SCAN": 0.45, "HSE06": 0.46, "PBEsol": 0.44}, {"member": "In_Ga–Zn_Ga(-1)", "note": "The In has 4 N at 2.08 to 2.12 Å.", "r²SCAN": -0.48, "HSE06": -0.49, "PBEsol": -0.47}, {"member": "In_Ga–v_Ga(-3)", "note": "The In has 4 N at 2.03 to 2.16 Å.", "r²SCAN": -1.38, "HSE06": -1.4, "PBEsol": -1.34}, {"member": "In_Ga–v_N(+1)", "note": "The In has 3 N at 2.15 to 2.16 Å.", "r²SCAN": 0.55, "HSE06": 0.57, "PBEsol": 0.51}, {"member": "In_Ga–v_N(+3)", "note": "The In has 3 N at 2.05 to 2.07 Å. With the hole the lowest empty level lies only 0.07 eV in r²SCAN and 0.03 eV in PBEsol above the highest filled one, at this k-point. So some charge may have fallen towards that hole, or another final state may lie close by, and this shift is less sure.", "r²SCAN": 1.93, "HSE06": 2.12, "PBEsol": 1.81}], "agreement": {"margin": 0.1, "all methods": {"on_each_member's_sign": {"agree": 20, "disagree": 0, "too_close_to_tell": 3}, "on_each_pair's_order": {"agree": 226, "disagree": 0, "too_close_to_tell": 27}}, "HSE06 against r²SCAN": {"on_each_member's_sign": {"agree": 20, "disagree": 0, "too_close_to_tell": 3}, "on_each_pair's_order": {"agree": 228, "disagree": 0, "too_close_to_tell": 25}, "mean_difference": 0.0122, "mean_absolute_difference_as_percent_of_the_mean_size": 2.9, "mean_absolute_difference_in_changes_between_members_as_percent_of_their_mean_size": 3.4}, "PBEsol against r²SCAN": {"on_each_member's_sign": {"agree": 20, "disagree": 0, "too_close_to_tell": 3}, "on_each_pair's_order": {"agree": 226, "disagree": 0, "too_close_to_tell": 27}, "mean_difference": -0.0191, "mean_absolute_difference_as_percent_of_the_mean_size": 4.5, "mean_absolute_difference_in_changes_between_members_as_percent_of_their_mean_size": 4.6}}}]}